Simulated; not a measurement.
{"reaction": "Al(CH3CH(CH3)O)(CH3)2 + Si(NH2)4 → Al(NHSi(NH2)3)(CH3CH(CH3)O)(CH3) + CH4", "site": "Si(NH2)4 stands for an amino group. The surface is silicon nitride.", "what": "Exchange. It breaks Al–C and H–N, and makes Al–N and H–C.", "abbreviations": {"CH3CH(CH3)O": "isopropoxide"}, "about": "In area-selective deposition, unwanted growth often starts at a few sites or flaws of the surface that should stay bare. This is one first reaction at such a site, of a precursor, a fragment of one, an inhibitor, a co-reactant or a by-product. The second reactant is a small molecule that stands for one site of a surface, and its other groups only cap the bonds that would go on into the solid. It's free in the gas, so it lacks the solid's stiffness, crowding and neighbouring sites, and a cap that bends round and binds can set a value or a trend. Each molecule is taken as a monomer, though some dimerise, as many of Al's do. The entropies and rates are those of two free molecules, so they don't give a chance of sticking to a surface. The reaction was listed by rule, so the same pair may react faster in another way, and its molecules may never have been made. A complex may be held by a cap, and needn't be the lowest. Formulas show which atoms were joined at the start, and no multiple bonds.", "method": {"program": "PySCF 2.15.1, in Gaussian basis sets with density fitting. Elements beyond Kr have scalar-relativistic core potentials, and lighter ones no relativity.", "search": "The learned potential OrbMol-v2 searched each molecule's shapes, conformers and spins. It sought the path from random guesses with the bonds half made, and by drawing the free molecules together, and followed each saddle down on both sides. Isomers of one complex are taken to interconvert freely.", "structures": "The lowest few forms of each molecule and the lowest path's saddles were relaxed in ωB97X-D3(BJ), in def2-TZVP with def2-SVP on C and H. So were that path's intermediates, and the reactants' complex and the deepest one where the potential binds them by over 34 kJ/mol, in one whole spin. That functional also gave the harmonic vibrations (by finite differences), the dipoles, the Mayer bond orders and the Hirshfeld charges, whose free atoms are spherical, spin-restricted Hartree–Fock ones.", "energies": "Single points on those structures in def2-TZVPD, with no counterpoise correction. ωB97M-V is the main method, and each molecule has the spin that is lowest in it. Open shells are unrestricted, and so is a singlet saddle, pair's complex or molecule with a partly filled d shell, where ωB97X-D3(BJ) finds that lower. Those states were tested for stability only in that functional, from which the others start. The d⁰ molecules of Cr, Ru and Os were tested too, unless a doubt says otherwise, but are taken as open shells only where all four functionals prefer that by 8 kJ/mol or more, since exact exchange favours it. Other singlet molecules are restricted and untested. r²SCAN has no exact exchange, and usually puts barriers too low. Spin–orbit coupling is left out, but for the levels of free O, OH and halogen atoms, which are from separate first-order PBE0 runs in our DFT code.", "thermal_terms": "Ideal gases at 1 bar, of rigid rotors with unscaled harmonic vibrations, each in one conformer. The entropy of modes under about 100 cm⁻¹ is damped by Grimme's formula. All the methods share these terms.", "rates": "Transition-state theory from the free reactants over each saddle, with Eckart's tunnelling. That is in series with their meeting, as hard spheres 5 Å across, and with the products' parting, by detailed balance with such a meeting (or for a single product, with its falling apart at kT/h). They're forward rates, in the limit of high pressure, with any complex in a steady state. An error of 10 kJ/mol changes one eightfold at 300 °C. The shared entropies' error can be tenfold too, and isn't in the spread."}, "known_errors": ["Against measurements on small molecules, ωB97M-V missed three of our five marks. Its reaction enthalpies are off by 7 kJ/mol on average (8%) in 27 cases with no transition metal, which passed, and by 20 (24%) in 14 with one, which missed. Its 16 rates of abstraction are off threefold on average, which passed. Its 12 other rates are off twentyfold, and their changes between like cases by 106%, which missed. The worst are its only two of transition metals: Ti(NMe2)4 with NH3 is ten million times too slow, for no known reason, and Fe(CO)4 with H2, which changes spin, 20,000 times too fast. Its 20 activation energies are off by 7 kJ/mol (42%), which missed. In that order CCSD(T), which lacks that Ti case, is off by 6%, 16%, elevenfold, eightfold and 21%. Four more cases have no calculated rate. Nearly all the rates are of silanes and germanes, and none is of Mo, W, Ru, Rh or Ir, nor of an exchange between centres, a silylation, an addition to an oxo or a transfer of O.", "In 47 random cases with a rate, most of them small, a separate search from other random starts gave one over ten times higher in 1 (2%), by 300,000 times, and over ten times lower in 2.", "DFT refines only the potential's lowest saddle for a stage, unless that fails. ", "No site's model was checked against a measurement on a surface. So a small difference between two sites may be chance."], "molecules": {"Al(CH3CH(CH3)O)(CH3)2": {"spin": "singlet", "reacting_bonds": ["Al–C 1.95 Å, order 1.08"], "charges_e": ["Al +0.61"], "dipole_D": 0.99, "symmetry_number": 1}, "Si(NH2)4": {"spin": "singlet", "reacting_bonds": ["H–N 1.01 Å, order 0.95"], "dipole_D": 0.01, "symmetry_number": 4}, "Al(NHSi(NH2)3)(CH3CH(CH3)O)(CH3)": {"spin": "singlet", "reacting_bonds": ["Al–N 1.85 Å, order 0.87"], "charges_e": ["Al +0.51"], "dipole_D": 4.54, "symmetry_number": 1}, "CH4": {"spin": "singlet", "reacting_bonds": ["H–C 1.10 Å, order 1.00"], "dipole_D": 0.0, "symmetry_number": 12}}, "reaction_enthalpy_at_298_K_kJ_mol": {"ωB97M-V": -156.5, "PW6B95-D3(BJ)": -164.8, "PBE0-D3(BJ)": -159.0, "r²SCAN-D4": -161.6, "range": "8.3 kJ/mol, 5% of their mean size", "signs": "agree"}, "of_which_zero_point_kJ_mol": 2.7, "reaction_entropy_at_298_K_J_mol_K": -63.5, "ωB97M-V_reaction_free_energy_at_1_bar_kJ_mol": {"100 °C": -132.7, "200 °C": -126.1, "300 °C": -119.2, "400 °C": -112.3}, "paths": [{"whole_spin": "singlet", "tries": 224, "path": "The lowest found. A lower one may exist.", "stages": [{"saddle_between": "the reactants' complex and the products' complex, by descents on the potential, whose saddle is like this one", "imaginary_mode_cm-1": "1528i", "enthalpy_over_the_free_reactants_at_298_K_kJ_mol": {"ωB97M-V": 11.6, "PW6B95-D3(BJ)": 9.6, "PBE0-D3(BJ)": -4.2, "r²SCAN-D4": -10.2, "range": "21.8 kJ/mol, 245% of their mean size", "signs": "differ"}, "of_which_zero_point_kJ_mol": -3.1, "entropy_at_298_K_J_mol_K": -201.8, "parting": ["Al–C 2.13 Å, order 0.64", "H–N 1.35 Å, order 0.33"], "forming": ["Al–N 1.91 Å, order 0.72", "H–C 1.43 Å, order 0.44"], "other_bonds_between_the_two": ["Al–H 1.77 Å, order 0.21"], "charge_on_the_first_reactants_atoms_e": 0.0, "structure_Å": "Al 0.00 0.00 0.00; C 1.87 0.25 -1.00; H 2.11 0.37 -2.07; H 2.61 0.79 -0.40; H 1.99 -0.83 -0.81; C 0.19 0.32 1.91; H -0.79 0.32 2.43; H 0.81 -0.46 2.40; H 0.66 1.29 2.13; C -2.99 -1.38 0.09; H -2.84 -0.43 0.64; H -3.30 -1.14 -0.94; H -3.82 -1.92 0.59; C -1.71 -2.21 0.08; H -1.42 -2.42 1.13; C -1.90 -3.54 -0.64; H -0.96 -4.11 -0.65; H -2.68 -4.15 -0.15; H -2.21 -3.36 -1.69; O -0.67 -1.49 -0.56; N -1.13 2.58 -3.75; H -0.30 2.49 -4.31; H -1.45 3.54 -3.69; Si -1.48 1.45 -2.51; N -1.07 -0.07 -3.17; H -0.99 -0.87 -2.56; H -1.35 -0.31 -4.11; N -0.55 1.50 -1.04; H 0.72 1.10 -1.18; H -0.67 2.37 -0.51; N -3.08 1.88 -2.03; H -3.47 1.48 -1.19; H -3.80 1.99 -2.74"}], "lowest_complexes_found": [{"what": "the reactants' complex", "enthalpy_over_the_free_reactants_at_298_K_kJ_mol": {"ωB97M-V": -116.7, "PW6B95-D3(BJ)": -115.2, "PBE0-D3(BJ)": -120.6, "r²SCAN-D4": -119.9, "range": "5.4 kJ/mol, 5% of their mean size", "signs": "agree"}, "entropy_at_298_K_J_mol_K": -203.0, "parting": ["Al–C 1.97 Å, order 1.11", "H–N 1.02 Å, order 0.91"], "forming": ["Al–N 2.05 Å, order 0.55", "H–C 3.17 Å, order 0.00"], "charge_on_the_first_reactants_atoms_e": -0.26}]}], "rates": {"°C": [100, 200, 300, 400], "log10_rate_constant_cm3_per_molecule_and_s": {"ωB97M-V": [-18.1, -17.9, -17.6, -17.4], "PW6B95-D3(BJ)": [-17.9, -17.7, -17.5, -17.3], "PBE0-D3(BJ)": [-16.4, -16.4, -16.4, -16.4], "r²SCAN-D4": [-15.6, -15.8, -15.9, -15.9], "range": [2.5, 2.1, 1.7, 1.5]}, "ωB97M-V_log10_chance_per_collision": [-8.6, -8.4, -8.2, -8.1], "ωB97M-V_limited_at_300_°C_by": "a saddle", "ωB97M-V_tunnelling_factor_at_the_highest_saddle": [3.1, 2.1, 1.7, 1.5]}, "doubts": ["Some of these results are doubtful; see the notes after them."], "notes_on_the_results": {"doubts": ["In the product the new group has bent back and binds the metal again (Al–N 2.04 Å, order 0.55), which lowers its enthalpy and entropy. A surface may not allow that, unless it's by a neighbouring group of the site itself."]}, "run_times": ["search over shapes, conformers and spins, with the learned potential OrbMol-v2, 3 runs (5 to 20 atoms): 9 to 70 s each on 4 vCPUs (AMD EPYC, Intel Xeon).", "ωB97X-D3(BJ) relaxations and vibrations, and single points in four functionals, in PySCF, 2 runs (13 to 20 atoms): 249 to 726 s each on 8 vCPUs (AMD EPYC).", "search over shapes, conformers and spins, with the learned potential OrbMol-v2 (28 atoms): 127 s on 16 vCPUs (AMD EPYC).", "ωB97X-D3(BJ) relaxations and vibrations, and single points in four functionals, in PySCF (28 atoms): 3,786 s on 16 vCPUs (AMD EPYC).", "ωB97X-D3(BJ) relaxations and vibrations, and single points in four functionals, in PySCF (5 atoms): 15 s on 4 vCPUs (AMD EPYC).", "search for a reaction's path, with the learned potential OrbMol-v2, 2 runs (33 atoms): 1,511 to 1,571 s each on 16 vCPUs (AMD EPYC).", "ωB97X-D3(BJ) saddle search and vibrations, and single points in four functionals, in PySCF (33 atoms): 4,294 s on 16 vCPUs (AMD EPYC).", "ωB97X-D3(BJ) relaxation of a complex, its vibrations, and single points in four functionals, in PySCF (33 atoms): 4,766 s on 16 vCPUs (AMD EPYC)."]}